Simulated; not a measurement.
{"material": "P6₃/mmc InSe(0001) on I4/mmm KAgO(110)", "family": "junctions of semiconductors and insulators", "design": {"substrate": "KAgO", "film": "InSe", "fit": 1}, "method": "One abrupt interface between two stoichiometric slabs in vacuum, at 0 K, with the film strained to the substrate. Indices are on the axes of each space group's standard setting. Each crystal was relaxed beforehand in r²SCAN+rVV10 in VASP. The learned potential PET-MAD ranked its faces and endings, and with D3 chose the arrangement, and but for magnetic metals and some other magnets set the film's thinning and inner displacements and each slab's far face, which DFT holds as they are. r²SCAN+rVV10 in our DFT code (PAW, 480 eV, dipole correction) relaxed up to 6 Å on each side of the interface, and the same atoms of each slab alone, for up to three pairs of endings. The values are those of the pair with the highest work of separation less the cost of its two cuts, which is the potential's less what the bare slabs gain in DFT. Band edges are those of the unstrained bulk crystals in HSE06, plus any spin–orbit shift from r²SCAN in VASP, lined up by the atoms' potentials in each slab's middle, and followed to the interface along any field there.", "check_against_measurements": {"summary": "The valence offsets were compared with published measurements on 103 pairs, whatever face was measured, and the conduction offsets on 40, many of them derived from measured gaps. They were 0.91 and 0.93 eV off (root mean square). Half of the valence offsets were within 0.38 eV, but 19 missed by over 1 eV, and the worst by 3.9 eV. Sorted afterwards, those with a face that is said to be made neutral by a partly filled plane, or with a warning of a field, did no better than predicting no change, and those with a gap of over 6 eV were about 1.2 eV off. The work and the dipole are unchecked. About a fifth of the library was added after this comparison: most of its magnets, ordered alloys and semimetals, every crystal of over 24 atoms, and those with Pr, Nd or a noble gas.", "properties": {"valence offset": {"bar": "missed, with a mean error in a change of 0.92 eV, against a bar of 0.35 and 1.76 for predicting no change", "least_change_taken_as_resolved": "0.95 eV"}, "conduction offset": {"bar": "missed, with a mean error in a change of 0.70 eV, against a bar of 0.35 and 1.42 for predicting no change", "least_change_taken_as_resolved": "0.95 eV"}}}, "known_limit": "Our DFT code often warns that a k-mesh, which is shifted off Γ, lacks the crystal's symmetry. For 107 bulk crystals with that warning, the HSE06 gaps were within 0.1 eV of VASP's. Its effect on the slabs is untested.", "warnings": ["Nothing tests how far the two crystals would react in time, or whether this interface could be grown. Other faces, endings or oxygen contents can give very different values."], "caution": "Some of these results are doubtful; see the notes after them.", "substrate": {"formula": "KAgO", "space_group": "I4/mmm", "lattice_lengths_A": [9.773, 9.773, 5.406], "face": "(110)", "cells_in_the_ending": 1, "outer_planes_before_relaxing": "K₂AgO₂, Ag₂ at 2.2 Å", "on_the_relaxed_bare_face": "each element's outermost atom lies at a depth of 0.0 Å for K, 0.2 Å for Ag and 0.2 Å for O", "hse06_gap_eV": 2.96, "r2scan_rvv10_gap_without_spin_orbit_coupling_eV": 1.88, "spin_orbit_coupling_included": true, "bare_ionisation_energy_eV": 4.22, "bare_electron_affinity_eV": 1.26}, "film": {"formula": "InSe", "space_group": "P6_3/mmc", "lattice_lengths_A": [4.026, 4.026, 16.911], "face": "(0001)", "cells_in_the_ending": 1, "outer_planes_before_relaxing": "Se, In at 1.3 Å", "on_the_relaxed_bare_face": "each element's outermost atom lies at a depth of 0.0 Å for Se and 1.3 Å for In", "note": "The lattice lengths are the unstrained crystal's, and the bare levels the strained film's.", "hse06_gap_eV": 1.12, "r2scan_rvv10_gap_without_spin_orbit_coupling_eV": 0.81, "spin_orbit_coupling_included": true, "bare_ionisation_energy_eV": 5.68, "bare_electron_affinity_eV": 4.56}, "fit": "8 cells of InSe(0001) on 3 of KAgO(110), with [1-540] along [1-13], in 112.1 Å² and 204 atoms; the film is strained by +0.7% and −0.9% in the plane and +0.2% along its normal", "values": {"valence_offset_eV": -0.74, "conduction_offset_eV": -2.58, "work_of_separation_J_per_m2": 0.28, "shortest_distance_across_A": 3.13, "interface_dipole_eV": 0.73, "alignment": "staggered (type II), with the lower conduction edge in InSe and the higher valence edge in KAgO"}, "standard_errors": {"valence_offset_eV": 0.2, "conduction_offset_eV": 0.2, "interface_dipole_eV": 0.2}, "definitions": {"valence_offset_eV": "The film's valence edge less the substrate's.", "conduction_offset_eV": "The film's conduction edge less the substrate's.", "work_of_separation_J_per_m2": "The energy to part the interface into two relaxed slabs, with the film still strained.", "shortest_distance_across_A": "The shortest distance between an atom of the substrate and one of the film.", "interface_dipole_eV": "How far joining raises the film's levels against the substrate's, from where a common vacuum level puts them.", "standard_errors": "Rough allowances for tied endings, a field in a slab, charge in r²SCAN's bands or a semimetal's gap on the k-mesh. They aren't statistical, and leave out the method's own error."}, "search": ["the learned potential PET-MAD, with D3's dispersion, relaxed 32 placings, and has a work of separation of 0.42 J/m² for this one", "KAgO ends, before relaxing and in one cell of its face, in K₂AgO₂, Ag₂ at 2.2 Å", "InSe ends, before relaxing and in one cell of its face, in Se, In at 1.3 Å"], "other_endings": [], "bonding": "shortest distance across 3.13 Å (Se–Ag, the film's atom first); contacts within 1.17 times their covalent radii and 0.7 Å of both atoms' shortest: Se–K 8.9 per nm² at 3.38–3.74 Å", "structure": {"cell_A": [[8.109, 6.91, 0.0], [-8.109, 6.91, 0.0], [0.0, 0.0, 57.6]], "symbols": "K K Ag O O Ag Ag O O Ag K K K K Ag O O Ag Ag O O Ag K K K K Ag O O Ag Ag O O Ag K K K K Ag O O Ag Ag O O Ag K K K K Ag O O Ag Ag O O Ag K K K K Ag O O Ag Ag O O Ag K K K K Ag O O Ag Ag O O Ag K K K K Ag O O Ag Ag O O Ag K K K K Ag O O Ag Ag O O Ag K K Se In In Se Se In In Se Se In In Se Se In In Se Se In In Se Se In In Se Se In In Se Se In In Se Se In In Se Se In In Se Se In In Se Se In In Se Se In In Se Se In In Se Se In In Se Se In In Se Se In In Se Se In In Se Se In In Se Se In In Se Se In In Se Se In In Se Se In In Se Se In In Se", "substrate_atoms": 108, "positions_from_the_learned_potential_A": [[2.71, 9.19, 6.91], [0.0, 11.54, 6.91], [0.0, 6.91, 7.18], [0.0, 8.96, 7.19], [-5.4, 4.86, 7.19], [-5.4, 4.83, 9.24], [0.0, 9.0, 9.24], [-5.41, 4.86, 11.29], [-0.0, 8.96, 11.29], [-0.0, 6.91, 11.31], [0.0, 11.61, 11.45], [2.7, 9.12, 11.45], [-0.0, 9.12, 13.94], [-5.41, 4.7, 13.94], [-2.7, 6.91, 14.08], [2.7, 8.96, 14.1], [-0.0, 11.77, 14.1], [0.0, 11.75, 16.15], [2.7, 8.98, 16.15], [-0.0, 11.77, 18.2], [2.7, 8.96, 18.2], [-2.7, 6.91, 18.22], [-5.41, 4.7, 18.36], [-0.0, 9.12, 18.36], [2.7, 9.14, 20.86], [0.0, 11.59, 20.85], [-5.41, 6.91, 20.96], [-0.01, 8.95, 20.98], [-5.41, 4.87, 20.97], [-5.4, 4.84, 23.03], [-0.03, 8.98, 23.03], [-5.4, 4.86, 25.06], [-0.04, 8.96, 25.06], [-5.39, 6.91, 25.11], [0.01, 11.55, 25.41], [2.68, 9.2, 25.44], [-2.7, 9.19, 6.91], [2.71, 4.63, 6.91], [-5.4, 6.91, 7.18], [-5.4, 8.96, 7.19], [5.41, 4.86, 7.19], [5.41, 4.83, 9.24], [-5.4, 9.0, 9.24], [5.41, 4.86, 11.29], [-5.41, 8.96, 11.29], [-5.41, 6.91, 11.31], [2.7, 4.7, 11.45], [-2.7, 9.12, 11.45], [-5.41, 9.12, 13.94], [5.41, 4.7, 13.94], [0.0, 13.82, 14.08], [-2.7, 8.96, 14.1], [2.7, 4.86, 14.1], [2.7, 4.84, 16.15], [-2.7, 8.98, 16.15], [2.7, 4.86, 18.2], [-2.7, 8.96, 18.2], [0.0, 13.82, 18.22], [5.41, 4.7, 18.36], [-5.41, 9.12, 18.36], [-2.71, 9.14, 20.87], [2.7, 4.68, 20.86], [5.4, 6.91, 20.97], [-5.41, 8.96, 20.98], [5.41, 4.86, 20.98], [5.4, 4.84, 23.04], [-5.39, 8.99, 23.03], [5.4, 4.87, 25.07], [-5.39, 8.96, 25.06], [5.4, 6.92, 25.12], [2.68, 4.64, 25.4], [-2.71, 9.26, 25.61], [0.0, 2.28, 6.91], [-2.7, 4.63, 6.91], [5.41, 6.91, 7.18], [5.41, 8.96, 7.19], [0.0, 4.86, 7.19], [0.0, 4.83, 9.24], [5.41, 9.0, 9.24], [-0.0, 4.86, 11.29], [5.41, 8.96, 11.29], [5.41, 6.91, 11.31], [-2.7, 4.7, 11.45], [-0.0, 2.21, 11.45], [5.41, 9.12, 13.94], [0.0, 4.7, 13.94], [2.7, 6.91, 14.08], [-0.0, 2.05, 14.1], [-2.7, 4.86, 14.1], [-2.7, 4.84, 16.15], [-0.0, 2.07, 16.15], [-2.7, 4.86, 18.2], [-0.0, 2.05, 18.2], [2.7, 6.91, 18.22], [-0.0, 4.7, 18.36], [5.41, 9.12, 18.36], [-0.0, 2.22, 20.86], [-2.7, 4.68, 20.86], [-0.0, 6.91, 20.96], [5.4, 8.96, 20.98], [-0.0, 4.86, 20.97], [-0.02, 4.84, 23.03], [5.4, 9.0, 23.04], [-0.02, 4.86, 25.06], [5.39, 8.97, 25.07], [-0.03, 6.91, 25.11], [-2.71, 4.59, 25.58], [0.01, 2.29, 25.43], [5.39, 6.99, 50.69], [3.36, 8.13, 49.42], [3.35, 8.13, 46.62], [5.38, 6.99, 45.35], [3.36, 8.13, 42.22], [5.38, 6.99, 40.95], [5.38, 6.99, 38.15], [3.36, 8.12, 36.88], [5.38, 6.98, 33.75], [3.36, 8.12, 32.49], [3.38, 8.08, 29.69], [5.39, 6.97, 28.35], [-0.69, 10.44, 50.69], [5.39, 4.67, 49.42], [5.38, 4.68, 46.62], [-0.7, 10.45, 45.35], [5.38, 4.68, 42.22], [-0.7, 10.45, 40.95], [-0.7, 10.44, 38.15], [5.38, 4.67, 36.88], [-0.7, 10.44, 33.75], [5.38, 4.67, 32.49], [5.39, 4.7, 29.71], [-0.71, 10.42, 28.44], [1.34, 6.99, 50.69], [-0.69, 8.13, 49.42], [-0.7, 8.13, 46.62], [1.33, 6.99, 45.35], [-0.7, 8.13, 42.22], [1.33, 6.99, 40.95], [1.33, 6.99, 38.15], [-0.7, 8.12, 36.88], [1.33, 6.98, 33.75], [-0.7, 8.12, 32.48], [-0.67, 8.07, 29.67], [1.37, 6.97, 28.33], [3.36, 3.53, 50.69], [1.34, 4.67, 49.42], [1.33, 4.68, 46.62], [3.35, 3.54, 45.35], [1.33, 4.68, 42.22], [3.35, 3.54, 40.95], [3.36, 3.53, 38.15], [1.33, 4.67, 36.88], [3.35, 3.53, 33.75], [1.33, 4.67, 32.49], [1.35, 4.68, 29.69], [3.38, 3.51, 28.43], [-2.72, 6.99, 50.69], [-4.74, 8.13, 49.42], [-4.76, 8.13, 46.62], [-2.73, 6.99, 45.35], [-4.75, 8.13, 42.22], [-2.73, 6.99, 40.95], [-2.73, 6.99, 38.15], [-4.75, 8.12, 36.88], [-2.73, 6.98, 33.75], [-4.76, 8.12, 32.48], [-4.77, 8.07, 29.67], [-2.72, 6.96, 28.37], [-0.69, 3.53, 50.69], [-2.72, 4.67, 49.42], [-2.73, 4.68, 46.62], [-0.7, 3.54, 45.35], [-2.73, 4.68, 42.22], [-0.7, 3.54, 40.95], [-0.7, 3.53, 38.15], [-2.73, 4.67, 36.88], [-0.7, 3.53, 33.75], [-2.73, 4.67, 32.51], [-2.72, 4.67, 29.72], [-0.69, 3.52, 28.44], [-6.77, 6.99, 50.69], [-0.69, 1.22, 49.42], [-0.7, 1.22, 46.62], [-6.78, 6.99, 45.35], [-0.7, 1.22, 42.22], [-6.78, 6.99, 40.95], [-6.78, 6.99, 38.15], [-0.7, 1.21, 36.88], [-6.78, 6.98, 33.75], [-0.7, 1.21, 32.49], [-0.71, 1.17, 29.69], [-6.8, 6.97, 28.33], [3.36, 10.44, 50.69], [1.34, 11.58, 49.42], [1.33, 11.59, 46.62], [3.35, 10.45, 45.35], [1.33, 11.59, 42.22], [3.35, 10.45, 40.95], [3.36, 10.44, 38.15], [1.33, 11.58, 36.88], [3.35, 10.44, 33.75], [1.33, 11.58, 32.49], [1.33, 11.59, 29.7], [3.37, 10.43, 28.44]], "relaxed_positions_A": [[2.71, 9.19, 6.91], [0.0, 11.54, 6.91], [0.0, 6.91, 7.18], [0.0, 8.96, 7.19], [-5.4, 4.86, 7.19], [-5.4, 4.83, 9.24], [0.0, 9.0, 9.24], [-5.41, 4.86, 11.29], [0.0, 8.96, 11.29], [0.0, 6.91, 11.31], [0.0, 11.61, 11.45], [2.7, 9.12, 11.45], [0.0, 9.12, 13.94], [-5.41, 4.7, 13.94], [-2.7, 6.91, 14.08], [2.7, 8.96, 14.1], [0.0, 11.77, 14.1], [0.0, 11.75, 16.15], [2.7, 8.98, 16.15], [0.0, 11.77, 18.2], [2.7, 8.96, 18.2], [-2.7, 6.91, 18.22], [-5.41, 4.7, 18.36], [0.0, 9.12, 18.36], [2.7, 9.13, 20.85], [0.0, 11.6, 20.85], [-5.41, 6.91, 20.99], [-0.0, 8.96, 21.02], [-5.41, 4.87, 21.02], [-5.39, 4.87, 23.07], [-0.02, 8.96, 23.07], [-5.4, 4.87, 25.12], [-0.03, 8.96, 25.12], [-5.39, 6.92, 25.16], [0.01, 11.56, 25.29], [2.68, 9.19, 25.31], [-2.7, 9.19, 6.91], [2.71, 4.63, 6.91], [-5.4, 6.91, 7.18], [-5.4, 8.96, 7.19], [5.41, 4.86, 7.19], [5.41, 4.83, 9.24], [-5.4, 9.0, 9.24], [5.41, 4.86, 11.29], [-5.41, 8.96, 11.29], [-5.41, 6.91, 11.31], [2.7, 4.7, 11.45], [-2.7, 9.12, 11.45], [-5.41, 9.12, 13.94], [5.41, 4.7, 13.94], [0.0, 13.82, 14.08], [-2.7, 8.96, 14.1], [2.7, 4.86, 14.1], [2.7, 4.84, 16.15], [-2.7, 8.98, 16.15], [2.7, 4.86, 18.2], [-2.7, 8.96, 18.2], [0.0, 13.82, 18.22], [5.41, 4.7, 18.36], [-5.41, 9.12, 18.36], [-2.71, 9.12, 20.86], [2.7, 4.69, 20.85], [5.4, 6.91, 21.0], [-5.41, 8.96, 21.02], [5.4, 4.87, 21.02], [5.4, 4.85, 23.07], [-5.39, 8.96, 23.07], [5.4, 4.88, 25.12], [-5.39, 8.96, 25.12], [5.4, 6.92, 25.14], [2.68, 4.65, 25.29], [-2.71, 9.23, 25.48], [0.0, 2.28, 6.91], [-2.7, 4.63, 6.91], [5.41, 6.91, 7.18], [5.41, 8.96, 7.19], [0.0, 4.86, 7.19], [0.0, 4.83, 9.24], [5.41, 9.0, 9.24], [0.0, 4.86, 11.29], [5.41, 8.96, 11.29], [5.41, 6.91, 11.31], [-2.7, 4.7, 11.45], [0.0, 2.21, 11.45], [5.41, 9.12, 13.94], [0.0, 4.7, 13.94], [2.7, 6.91, 14.08], [0.0, 2.05, 14.1], [-2.7, 4.86, 14.1], [-2.7, 4.84, 16.15], [0.0, 2.07, 16.15], [-2.7, 4.86, 18.2], [0.0, 2.05, 18.2], [2.7, 6.91, 18.22], [0.0, 4.7, 18.36], [5.41, 9.12, 18.36], [-0.0, 2.22, 20.85], [-2.7, 4.7, 20.85], [-0.0, 6.91, 20.99], [5.4, 8.96, 21.02], [-0.0, 4.87, 21.02], [-0.02, 4.86, 23.07], [5.4, 8.98, 23.07], [-0.02, 4.87, 25.12], [5.4, 8.96, 25.12], [-0.03, 6.92, 25.16], [-2.71, 4.61, 25.46], [0.01, 2.28, 25.32], [5.4, 6.98, 50.62], [3.37, 8.12, 49.35], [3.36, 8.12, 46.56], [5.39, 6.99, 45.29], [3.36, 8.12, 42.15], [5.39, 6.99, 40.88], [5.39, 6.98, 38.09], [3.36, 8.12, 36.82], [5.39, 6.98, 33.68], [3.36, 8.11, 32.41], [3.38, 8.07, 29.63], [5.39, 6.98, 28.27], [-0.68, 10.44, 50.62], [5.4, 4.66, 49.35], [5.39, 4.67, 46.56], [-0.7, 10.44, 45.29], [5.39, 4.67, 42.15], [-0.69, 10.44, 40.88], [-0.69, 10.43, 38.09], [5.39, 4.66, 36.82], [-0.69, 10.43, 33.68], [5.39, 4.66, 32.42], [5.39, 4.71, 29.63], [-0.71, 10.42, 28.39], [1.34, 6.98, 50.62], [-0.68, 8.12, 49.35], [-0.7, 8.12, 46.56], [1.33, 6.99, 45.29], [-0.69, 8.12, 42.15], [1.33, 6.99, 40.88], [1.33, 6.98, 38.09], [-0.69, 8.12, 36.82], [1.33, 6.98, 33.68], [-0.69, 8.11, 32.4], [-0.67, 8.07, 29.6], [1.36, 6.97, 28.28], [3.37, 3.53, 50.62], [1.34, 4.66, 49.35], [1.33, 4.67, 46.56], [3.36, 3.53, 45.29], [1.33, 4.67, 42.15], [3.36, 3.53, 40.88], [3.36, 3.52, 38.09], [1.33, 4.66, 36.82], [3.36, 3.52, 33.68], [1.33, 4.66, 32.42], [1.34, 4.69, 29.63], [3.37, 3.51, 28.39], [-2.71, 6.98, 50.62], [-4.74, 8.12, 49.35], [-4.75, 8.12, 46.56], [-2.72, 6.99, 45.29], [-4.75, 8.12, 42.15], [-2.72, 6.99, 40.88], [-2.72, 6.98, 38.09], [-4.75, 8.12, 36.82], [-2.72, 6.98, 33.68], [-4.75, 8.11, 32.4], [-4.77, 8.07, 29.6], [-2.72, 6.96, 28.33], [-0.68, 3.53, 50.62], [-2.71, 4.66, 49.35], [-2.72, 4.67, 46.56], [-0.7, 3.53, 45.29], [-2.72, 4.67, 42.15], [-0.69, 3.53, 40.88], [-0.69, 3.52, 38.09], [-2.72, 4.66, 36.82], [-0.69, 3.52, 33.68], [-2.72, 4.66, 32.44], [-2.72, 4.66, 29.66], [-0.69, 3.52, 28.4], [-6.77, 6.98, 50.62], [-0.68, 1.21, 49.35], [-0.7, 1.21, 46.56], [-6.78, 6.99, 45.29], [-0.69, 1.21, 42.15], [-6.78, 6.99, 40.88], [-6.77, 6.98, 38.09], [-0.69, 1.21, 36.82], [-6.78, 6.98, 33.68], [-0.7, 1.2, 32.41], [-0.71, 1.16, 29.63], [-6.8, 6.97, 28.28], [3.37, 10.44, 50.62], [1.34, 11.58, 49.35], [1.33, 11.58, 46.56], [3.36, 10.44, 45.29], [1.33, 11.58, 42.15], [3.36, 10.44, 40.88], [3.36, 10.43, 38.09], [1.33, 11.57, 36.82], [3.36, 10.43, 33.68], [1.33, 11.57, 32.42], [1.32, 11.6, 29.63], [3.36, 10.43, 28.4]], "largest_force_eV_per_A": 0.014}, "notes_on_the_results": {"warnings": ["In r²SCAN's narrower gaps the two crystals' bands overlap, so charge that passes between them may make the offsets too small."]}, "run_times": ["structure search with the learned potential PET-MAD and D3 (204 atoms): 204 s on 16 vCPUs (Intel Xeon).", "r²SCAN+rVV10 potentials and edges of a bulk crystal in our DFT code, 2 runs (8 to 12 atoms): 8 to 13 s each on 16 vCPUs (AMD EPYC, Intel Xeon).", "HSE06 band edges of a bulk crystal in our DFT code, 2 runs (8 to 12 atoms): 14 to 20 s each on 16 vCPUs (AMD EPYC, Intel Xeon).", "r²SCAN+rVV10 relaxation of a slab in our DFT code, 3 runs (96 to 204 atoms): 116 to 922 s each on 16 vCPUs (Intel Xeon).", "r²SCAN+rVV10 single point of a slab in our DFT code, 3 runs (96 to 204 atoms): 104 to 327 s each on 16 vCPUs (Intel Xeon)."]}